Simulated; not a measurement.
{"material": "P-3m1 GeSb₄Te₇(0001) on F-43m CdS(111)A", "family": "junctions of semiconductors and insulators", "design": {"substrate": "CdS F-43m", "film": "GeSb4Te7", "fit": 1}, "method": "Our DFT code. r²SCAN+rVV10 with PAW at 480 eV and a dipole correction, on two stoichiometric slabs that meet at one interface, in vacuum. A metal's slab is about 12 Å thick, and another's about 18 to 22 Å, or less in the densest crystals. The learned potential PET-MAD, with D3, thins the strained film, relaxes each slab's far face, and searches the placings of a few stored endings. It moves a magnetic metal, and some other magnets, only as a whole, and those thin as a usual metal does. For up to three pairs of endings, DFT then relaxes up to 6 Å on each side of the interface, with the rest of the film rigid, and the same atoms of each slab alone. The values are those of the pair with the highest work of separation less the cost of its two cuts, which is the potential's less what the bare slabs gain in DFT. Band edges are the unstrained bulk crystals' in HSE06, plus spin–orbit shifts from r²SCAN in VASP where an element is as heavy as Cu (in a magnet, only with Se, Br, Te or I). They are lined up by the atoms' potentials in each slab's middle, and followed to the interface along any field there. Where a metal's carriers enter r²SCAN's own bands, they are read just behind the relaxed atoms. The crystals were relaxed once beforehand in VASP's r²SCAN+rVV10, and PET-MAD ranked their faces.", "check_against_measurements": {"summary": "The valence offsets were compared with published measurements on 103 pairs, whatever face was measured, and the conduction offsets on 40, many of them derived from measured gaps. They were 0.91 and 0.93 eV off (root mean square). Half of the valence offsets were within 0.38 eV, but 19 missed by over 1 eV, and the worst by 3.9 eV. Sorted afterwards, those with a face that is said to be made neutral by a partly filled plane, or with a warning of a field, did no better than predicting no change, and those with a gap of over 6 eV were about 1.2 eV off. The work and the dipole are unchecked. About a fifth of the library was added after this comparison: most of its magnets, ordered alloys and semimetals, every crystal of over 24 atoms, and those with Pr, Nd or a noble gas.", "properties": {"valence offset": {"bar": "missed, with a mean error in a change of 0.92 eV, against a bar of 0.35 and 1.76 for predicting no change", "least_change_taken_as_resolved": "0.95 eV"}, "conduction offset": {"bar": "missed, with a mean error in a change of 0.70 eV, against a bar of 0.35 and 1.42 for predicting no change", "least_change_taken_as_resolved": "0.95 eV"}}}, "known_limit": "Our DFT code often warns that a k-mesh, which is shifted off Γ, lacks the crystal's symmetry. For 107 bulk crystals with that warning, the HSE06 gaps were within 0.1 eV of VASP's. Its effect on the slabs is untested.", "no_result": "The band edges of bulk GeSb₄Te₇ couldn't be calculated, so no DFT was run on the interface. The electrons did not reach self-consistency.", "run_times": ["r²SCAN+rVV10 potentials and edges of a bulk crystal in our DFT code, 2 runs (2 to 12 atoms): 13 to 17 s each on 16 vCPUs (AMD EPYC, Intel Xeon).", "HSE06 band edges of a bulk crystal in our DFT code, 2 runs (2 to 12 atoms): 7 to 36 s each on 16 vCPUs (AMD EPYC, Intel Xeon).", "structure search with the learned potential PET-MAD and D3 (104 atoms): 297 s on 16 vCPUs (AMD EPYC)."]}